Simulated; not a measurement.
{"reaction": "SiF(OCH3)3 + CH3OH → Si(OCH3)4 + HF", "what": "Protolysis in the gas: the CH3O of CH3OH takes the place of F on Si, and that leaves with its H.", "about": "One reaction of two uncharged molecules in the gas. The first is a precursor for atomic layer or chemical vapour deposition, a fragment of one or the product of its earlier exchanges, and the other a co-reactant, etchant, by-product or radical that it may meet. Such reactions run where doses overlap, and are only analogues of those on a surface. The reaction was listed by rule, so the same pair may react faster in another way, and its molecules may never have been made. Each is taken as a monomer, though some, such as BH3 and many of Al's, dimerise. Formulas show which atoms are joined, and no multiple bonds.", "method": {"program": "PySCF 2.15.1, in Gaussian basis sets with density fitting. Elements beyond Kr have scalar-relativistic core potentials, and lighter ones no relativity.", "search": "The learned potential OrbMol-v2 searched each molecule's shapes, conformers and spins. It sought the path from random guesses with the bonds half made, and by drawing the free molecules together, and followed each saddle down on both sides. Isomers of one complex are taken to interconvert freely.", "structures": "The lowest few forms of each molecule and the lowest path's saddles were relaxed in ωB97X-D3(BJ), in def2-TZVP with def2-SVP on C and H. So were that path's intermediates, and the reactants' complex and the deepest one where the potential binds them by over 34 kJ/mol, in one whole spin. That functional also gave the harmonic vibrations (by finite differences), the dipoles, the Mayer bond orders and the Hirshfeld charges, whose free atoms are spherical, spin-restricted Hartree–Fock ones.", "energies": "Single points on those structures in def2-TZVPD, with no counterpoise correction. ωB97M-V is the main method, and each molecule has the spin that is lowest in it. Open shells are unrestricted, and so is a singlet saddle, pair's complex or molecule with a partly filled d shell, where ωB97X-D3(BJ) finds that lower. Those states were tested for stability only in that functional, from which the others start. The d⁰ molecules of Cr, Ru and Os were tested too, unless a doubt says otherwise, but are taken as open shells only where all four functionals prefer that by 8 kJ/mol or more, since exact exchange favours it. Other singlet molecules are restricted and untested. r²SCAN has no exact exchange, and usually puts barriers too low. Spin–orbit coupling is left out, but for the levels of free O, OH and halogen atoms, which are from separate first-order PBE0 runs in our DFT code.", "CCSD(T)": "On restricted Hartree–Fock orbitals with a frozen core, in def2-TZVPP, plus MP2's change on going to def2-QZVPP. It isn't extrapolated to a complete basis. Transition metals' outer s and p shells, and the d shells of Ga to Br and In to I, are correlated in these valence bases with no counterpoise correction, which overbinds their saddles and complexes (by up to 26 kJ/mol, or 39%, in a few tests in MP2).", "thermal_terms": "Ideal gases at 1 bar, of rigid rotors with unscaled harmonic vibrations, each in one conformer. The entropy of modes under about 100 cm⁻¹ is damped by Grimme's formula. All the methods share these terms.", "rates": "Transition-state theory from the free reactants over each saddle, with Eckart's tunnelling. That is in series with their meeting, as hard spheres 5 Å across, and with the products' parting, by detailed balance with such a meeting (or for a single product, with its falling apart at kT/h). They're forward rates, in the limit of high pressure, with any complex in a steady state. An error of 10 kJ/mol changes one eightfold at 300 °C. The shared entropies' error can be tenfold too, and isn't in the spread."}, "known_errors": ["Against measurements on small molecules, ωB97M-V missed three of our five marks. Its reaction enthalpies are off by 7 kJ/mol on average (8%) in 27 cases with no transition metal, which passed, and by 20 (24%) in 14 with one, which missed. Its 16 rates of abstraction are off threefold on average, which passed. Its 12 other rates are off twentyfold, and their changes between like cases by 106%, which missed. The worst are its only two of transition metals: Ti(NMe2)4 with NH3 is ten million times too slow, for no known reason, and Fe(CO)4 with H2, which changes spin, 20,000 times too fast. Its 20 activation energies are off by 7 kJ/mol (42%), which missed. In that order CCSD(T), which lacks that Ti case, is off by 6%, 16%, elevenfold, eightfold and 21%. Four more cases have no calculated rate. Nearly all the rates are of silanes and germanes, and none is of Mo, W, Ru, Rh or Ir, nor of an exchange between centres, a silylation, an addition to an oxo or a transfer of O.", "In 47 random cases with a rate, most of them small, a separate search from other random starts gave one over ten times higher in 1 (2%), by 300,000 times, and over ten times lower in 2.", "DFT refines only the potential's lowest saddle for a stage, unless that fails. "], "molecules": {"SiF(OCH3)3": {"spin": "singlet", "reacting_bonds": ["Si–F 1.60 Å, order 1.10"], "charges_e": ["Si +0.57"], "dipole_D": 0.27, "symmetry_number": 3}, "CH3OH": {"spin": "singlet", "reacting_bonds": ["H–O 0.96 Å, order 0.98"], "dipole_D": 1.78, "symmetry_number": 1}, "Si(OCH3)4": {"spin": "singlet", "reacting_bonds": ["Si–O 1.63 Å, order 1.21"], "charges_e": ["Si +0.55"], "dipole_D": 0.01, "symmetry_number": 2}, "HF": {"spin": "singlet", "reacting_bonds": ["H–F 0.93 Å, order 0.97"], "dipole_D": 1.9, "symmetry_number": 1}}, "reaction_enthalpy_at_298_K_kJ_mol": {"ωB97M-V": 36.0, "PW6B95-D3(BJ)": 38.5, "PBE0-D3(BJ)": 35.8, "r²SCAN-D4": 39.6, "CCSD(T)": 35.0, "range": "4.6 kJ/mol, 12% of their mean size", "signs": "agree"}, "of_which_zero_point_kJ_mol": -5.6, "reaction_entropy_at_298_K_J_mol_K": -25.9, "ωB97M-V_reaction_free_energy_at_1_bar_kJ_mol": {"100 °C": 46.1, "200 °C": 49.1, "300 °C": 52.0, "400 °C": 55.0}, "paths": [{"whole_spin": "singlet", "tries": 200, "path": "The lowest found. A lower one may exist.", "stages": [{"saddle_between": "the reactants' complex and the products' complex, by descents on the potential, whose saddle is like this one", "imaginary_mode_cm-1": "464i", "enthalpy_over_the_free_reactants_at_298_K_kJ_mol": {"ωB97M-V": 85.5, "PW6B95-D3(BJ)": 87.8, "PBE0-D3(BJ)": 86.8, "r²SCAN-D4": 80.4, "range": "7.4 kJ/mol, 9% of their mean size", "signs": "agree"}, "of_which_zero_point_kJ_mol": 1.5, "entropy_at_298_K_J_mol_K": -182.8, "parting": ["Si–F 2.06 Å, order 0.47", "H–O 1.10 Å, order 0.61"], "forming": ["Si–O 1.78 Å, order 0.80", "H–F 1.28 Å, order 0.34"], "charge_on_the_first_reactants_atoms_e": -0.21, "structure_Å": "C 0.00 0.00 0.00; H 0.26 0.69 0.82; H 0.34 -1.01 0.28; H 0.53 0.31 -0.92; O -1.39 0.03 -0.27; Si -2.64 -0.56 0.57; F -1.41 -0.67 2.22; O -2.87 -2.17 0.70; C -1.98 -3.15 1.21; H -1.95 -3.12 2.31; H -0.96 -3.01 0.82; H -2.35 -4.14 0.88; O -3.92 -0.15 -0.39; C -4.04 -0.65 -1.70; H -4.97 -0.26 -2.14; H -4.09 -1.76 -1.70; H -3.20 -0.34 -2.33; C -4.63 0.33 2.36; H -4.89 -0.71 2.62; H -4.74 0.99 3.24; H -5.27 0.67 1.54; O -3.27 0.42 1.91; H -2.44 0.03 2.51"}], "lowest_complexes_found": [{"what": "the products' complex", "enthalpy_over_the_free_reactants_at_298_K_kJ_mol": {"ωB97M-V": -1.0, "PW6B95-D3(BJ)": 3.3, "PBE0-D3(BJ)": -2.9, "r²SCAN-D4": -0.3, "range": "6.2 kJ/mol, of values near zero", "signs": "differ"}, "entropy_at_298_K_J_mol_K": -138.7, "parting": ["Si–F 3.71 Å, order 0.00", "H–O 1.62 Å, order 0.10"], "forming": ["Si–O 1.65 Å, order 1.07", "H–F 0.96 Å, order 0.91"], "charge_on_the_first_reactants_atoms_e": -0.09}]}], "rates": {"°C": [100, 200, 300, 400], "log10_rate_constant_cm3_per_molecule_and_s": {"ωB97M-V": [-27.8, -25.1, -23.3, -22.0], "PW6B95-D3(BJ)": [-28.2, -25.3, -23.5, -22.1], "PBE0-D3(BJ)": [-28.0, -25.2, -23.4, -22.1], "r²SCAN-D4": [-27.1, -24.5, -22.8, -21.6], "range": [1.1, 0.8, 0.7, 0.5]}, "ωB97M-V_log10_chance_per_collision": [-18.5, -15.8, -14.0, -12.7], "ωB97M-V_limited_at_300_°C_by": "a saddle", "ωB97M-V_tunnelling_factor_at_the_highest_saddle": [1.2, 1.1, 1.1, 1.0]}, "run_times": ["search over shapes, conformers and spins, with the learned potential OrbMol-v2, 4 runs (2 to 21 atoms): 12 to 131 s each on 4 vCPUs (AMD EPYC).", "ωB97X-D3(BJ) relaxations and vibrations, and single points in four functionals, in PySCF, 2 runs (17 to 21 atoms): 815 to 1,217 s each on 8 vCPUs (AMD EPYC).", "ωB97X-D3(BJ) relaxations and vibrations, and single points in four functionals, in PySCF, 2 runs (2 to 6 atoms): 10 to 31 s each on 4 vCPUs (AMD EPYC).", "search for a reaction's path, with the learned potential OrbMol-v2, 2 runs (23 atoms): 865 to 999 s each on 16 vCPUs (AMD EPYC).", "ωB97X-D3(BJ) saddle search and vibrations, and single points in four functionals, in PySCF (23 atoms): 1,346 s on 16 vCPUs (AMD EPYC).", "ωB97X-D3(BJ) relaxation of a complex, its vibrations, and single points in four functionals, in PySCF (23 atoms): 1,397 s on 16 vCPUs (AMD EPYC).", "CCSD(T) in a triple-zeta basis, and MP2 in that and a quadruple-zeta one, in PySCF, 2 runs (17 to 21 atoms): 2,652 to 3,160 s each on 32 vCPUs (AMD EPYC, Intel Xeon).", "CCSD(T) in a triple-zeta basis, and MP2 in that and a quadruple-zeta one, in PySCF, 2 runs (2 to 6 atoms): 4 to 21 s each on 4 vCPUs (AMD EPYC)."]}